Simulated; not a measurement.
{"film": "amorphous In–Zn oxide (In:Zn = 1:5)", "defect": "one Cl in place of an O", "series": "Cl atoms in place of O in amorphous In–Zn oxide (In:Zn = 1:5), from site to site", "method": "Plane-wave PAW DFT in our DFT code, at the one k-point (¼, ¼, ¼) and at the film's own fixed lattice. r²SCAN found the structures, with the middle of a smooth cutoff at 330 eV in the searches and then at 540 eV. HSE06, DD-PBE0 and HISS are single points at those structures, at 510 eV. DD-PBE0 has 1/ε∞ = 0.253 of exact exchange, by the film's calculated ε∞, and HISS is a double range-separated hybrid. An even number of electrons was relaxed without spin, and then tested for a lower magnetic state in r²SCAN, but not in the hybrids. \"HSE06, relaxed\" is no single point, but has each structure converged again in HSE06. At each charge DFT relaxed starting structures about the site. Where a first round of those gave a form of the wanted sort, with an even number of electrons, a learned potential proposed more. The lowest form of that sort was taken, which needn't be the lowest in the cell. Where hops were searched, it then settled, step by step, into any lower minimum that it reaches with its charge kept, either over less than 0.2 eV or, if that minimum is no hop away, by a way no higher than its lowest hop. The film wasn't annealed about it. At +1 it's the ion Cl⁻ at the chosen O's site, or within 2.5 Å of it. At −1, r²SCAN searched for a form that traps two further electrons on metals, of which one lies within 4.2 Å of that site or of the ion. Where there is none, or the level (+1/−1) lies over the conduction edge, it's a shallow donor as far as this search shows, and any such trap is at most metastable. Its starts had the ion at or beside its site, so that form and level are for an ion that has had no time to diffuse away. Parting into a neutral vacancy and a distant ion is often lower, and is estimated apart, where both were calculated. That adds the vacancy's formation energy to that of the added ion that is its cell's lowest in r²SCAN, with no interaction or barrier. Charge 0 wasn't searched, since all three traps of one electron that we tested gave it to the band in a larger cell. A hop moves the defect by over 1.5 Å, or changes which anions are bonded to each other. It keeps its charge all the way, and in r²SCAN has a barrier back of at least 0.15 eV. Ways on which the charge leaves for a band weren't aimed at, and don't count. A move of under 2.5 Å counts only if the ion both loses a metal and gains one. Changing places with an O was hardly searched. A hop may only cross the void that it's in, and leaving that can take several times as much, so the lowest doesn't show how mobile it is. Its hops were aimed at places between the film's atoms. Most leave its own site vacant, though an O may move in. Those by way of a second vacancy, which may be far lower, weren't searched. A hop's barrier is r²SCAN's highest saddle over the start, with no zero-point energy or correction for images. Where it has several, those within 0.1 eV of that one were tested too, and some lower ones, as where its prefactor is large. Its rate adds the waiting time over any of them that lengthens the wait by a quarter or more in some method. An untested one may still be the slowest. A rate is along that one way, and counts no time in any minimum but the start. A hop's end may fall further. A single hop may be undone, so these aren't the activation energies of diffusion. Climbing-image nudged elastic bands (NEBs) ran towards the likeliest neighbouring minima. A saddle was sought at each hump, and any that converged was relaxed down both sides, until saddles, or NEBs with no hump, joined the two ends, or a few rounds had run. The lowest hops found are given, with each sort of end in turn. Rates are from harmonic transition-state theory with quantum modes and no thermal expansion, times Skodje and Truhlar's tunnelling factor for a parabolic barrier. A prefactor is one saddle's rate divided by exp(−barrier/kT), so it includes the zero-point energy, which the barrier leaves out. Every method's rate has r²SCAN's prefactor, in which any other mode within 15 cm⁻¹ of zero counts as 15. The modes are the whole cell's, at the lower cutoff. Structures and charges are r²SCAN's. A way that was still unjoined after a few rounds of NEBs was dropped, unless those put it under every joined hop, in which case more were run. In, Ga and Zn count as bonded to O, F or N within 2.65, 2.35 and 2.5 Å, and to Cl within 0.35 more. Two anions are bonded within 2.1 Å, or 2.3 with Cl. A metal's count of O leaves out an added O₂. Its bond to O is broken or made if it passes that length by 0.15 Å on both sides.", "film's_making": "The film is modelled by 6 cubic, periodic and stoichiometric cells of 150 atoms, with no surface and no hydrogen of their own. A learned potential cooled each from a melt, at 30 K/ps from 1,900 to 700 K, at no pressure. Most compositions were cooled more slowly, but those like this one then tend to crystallise. 2 more of this film's cells were dropped for beginning to crystallise. r²SCAN relaxed the cells to zero pressure, though a cube keeps a shear stress of about 1 GPa, and aged them: it put a vacancy (neutral, and +2) or a proton at each O, or a hydride beside each metal atom, relaxed, undid that and relaxed again, and kept any form that was over 0.04 eV lower with no O–O or metal–metal bond. A wider search can still find lower ones. A sputtered or ALD film isn't made so, and its structure may differ.", "known_errors": "At 14 sites of seven such defects in two compositions, r²SCAN's search was repeated with about twice the starts and paths. Two, of F and Cl in an O's place, found lower starts and hadn't ended. Of the others' 14 lowest barriers, eight stayed within 0.05 eV, and six fell, by 3 to 23%, so a lower hop is often missed. Converged again in cells four times as large, in r²SCAN at the lower cutoff, 13 barriers moved by 0.06 eV (root mean square; 4% of their mean), and one of them by about 20%. Another, which moves 26 atoms, didn't converge there. At the same structures, 94 r²SCAN barriers, none of them O₂'s, differed in VASP by 0.05 eV (root mean square; 4% of their mean), and the oxide ion's by 9%. Against the RPA at the same structures, 131 barriers of F, Cl, N₂ and the oxide ion differed by 8% in r²SCAN, 4% in HSE06, 5% in DD-PBE0 and 14% in HISS (root mean squares, over their mean of 1.3 eV). These defects' prefactors weren't tested, and nor was the harmonic approximation.", "lab_check": "We know of no measured barrier or rate that is surely this defect's, so these values are unchecked.", "cell": {"atoms": "In12 Zn60 O78", "side_Å": 12.31, "film's_density_g/cm³": 5.92}, "site": "cell 1, site 141 (In3), an O that was chosen at random, apart from its cell's others, though its defect then led to a lower form of the cell", "charges": [{"charge": "+1", "start": {"it_is": "a chloride ion", "its_anions": [{"atom": "Cl", "its_metals_(and_how_many_O_each_has)": "In at 2.53 Å (4 O), In at 2.69 Å (4 O), In at 2.86 Å (6 O)", "Bader_charge_e": -0.66}]}, "search": "36 relaxations at neighbouring places, 20 NEBs and 11 saddles, some of which may be the same", "hops": [{"hop": "Cl moves to another place", "its_move_Å": 2.34, "its_metals": {"kept": "In2", "lost": "In", "gained": "Zn"}, "from_its_site_at_the_start_and_the_end_Å": [0.6, 2.0], "an_O_ends_within_1_Å_of_where_it_was": false, "saddles_on_the_way": 2, "at_the_highest": "a rearrangement on the way", "film's_change": {"furthest_move": "Cl by 2.34 Å", "move_over_0.5_Å": "1 Cl, 1 In and 4 O", "bonds_broken": "1 In–O and 2 Zn–O", "bonds_made": "1 In–O and 2 Zn–O"}, "saddle": {"its_unstable_mode_moves_most": "In", "its_anions": [{"atom": "Cl", "its_metals_(and_how_many_O_each_has)": "In at 2.44 Å (3 O), In at 2.72 Å (4 O), Zn at 2.72 Å (4 O)", "Bader_charge_e": -0.64}], "moving_O's_metals": "Zn at 1.87 Å (4 O), Zn at 1.94 Å (4 O), Zn at 2.00 Å (4 O)", "atoms_within_3.5_Å_of_the_moving_O_xyz": "O 0.00 0.00 0.00; Zn 0.40 1.74 0.56; Zn 0.19 -0.20 -1.92; Zn -1.75 -0.14 0.95; O -0.32 -2.14 -1.73; In 0.99 -2.65 -0.18; O -2.44 -1.83 0.28; O -1.38 2.76 -0.11; O -1.36 0.38 2.76; O -1.63 0.29 -2.71; Cl 2.63 -1.26 -1.35; Zn -1.48 2.10 -1.94; Zn -2.33 -1.54 -1.68; O 2.24 2.52 0.31; O 1.93 -2.31 1.74", "imaginary_wavenumber_cm⁻¹": 75}, "end": {"it_is": "a chloride ion", "its_anions": [{"atom": "Cl", "its_metals_(and_how_many_O_each_has)": "In at 2.50 Å (4 O), Zn at 2.52 Å (4 O), In at 2.81 Å (4 O)", "Bader_charge_e": -0.65}]}, "end_over_the_start_eV": {"r²SCAN": 0.02, "HSE06": 0.0, "DD-PBE0": 0.0, "HISS": 0.06, "HSE06, relaxed": 0.01}, "barrier_eV": {"r²SCAN": 0.3, "HSE06": 0.31, "DD-PBE0": 0.32, "HISS": 0.44, "HSE06, relaxed": 0.33}, "barrier's_range_across_methods": {"eV": 0.14, "percent_of_their_mean": 42}, "zero-point_change_eV": -0.03, "rates": {"100 °C": {"prefactor_THz": 1.9, "log10_of_the_rate_per_second": {"r²SCAN": 8.3, "HSE06": 8.0, "DD-PBE0": 8.0, "HISS": 6.3, "HSE06, relaxed": 7.9}, "range_in_decades": 1.9}, "250 °C": {"prefactor_THz": 1.6, "log10_of_the_rate_per_second": {"r²SCAN": 9.3, "HSE06": 9.2, "DD-PBE0": 9.2, "HISS": 8.0, "HSE06, relaxed": 9.1}, "range_in_decades": 1.4}, "400 °C": {"prefactor_THz": 1.5, "log10_of_the_rate_per_second": {"r²SCAN": 10.0, "HSE06": 9.8, "DD-PBE0": 9.8, "HISS": 8.9, "HSE06, relaxed": 9.7}, "range_in_decades": 1.1}}}], "barriers_of_the_other_hops_that_were_found,_in_r²SCAN_at_the_lower_cutoff_eV": [3.06], "notes": ["It also shifts to and from a neighbouring place, over less than 0.2 eV and with too low a barrier back to count as a hop."]}], "note_on_the_runs": "A run of rough relaxations has up to four, with the time of all and the steps of the longest.", "run_times": ["rough r²SCAN relaxations of a search, in our DFT code, 10 runs (150 atoms): 349 to 674 s each on 4 vCPUs (AMD EPYC, AMD EPYC 9755, Intel Xeon).", "rough r²SCAN bands, with their saddles and descents, in our DFT code, 20 runs (150 atoms): 347 to 1,779 s each on 4 vCPUs (AMD EPYC, AMD EPYC 9755, Intel Xeon).", "r²SCAN saddle search and single point, in our DFT code (150 atoms): 250 s on 8 vCPUs (AMD EPYC 9755).", "single points in HSE06, DD-PBE0, HISS, with the search for lower states, in our DFT code, 2 runs (150 atoms): 36 to 42 s each on one H100.", "HSE06 saddle search and single point, in our DFT code (150 atoms): 24 s on one H100.", "r²SCAN relaxation and single point, in our DFT code (150 atoms): 192 s on 8 vCPUs (AMD EPYC 9755).", "HSE06 relaxation and single point, in our DFT code (150 atoms): 20 s on one H100.", "the whole cell's rough r²SCAN force constants, by finite differences, in our DFT code, 2 runs (150 atoms): 147 to 169 s each on one H100."]}